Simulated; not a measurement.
{"series": "O replaced by 2 F, on fluorinated α-Al₂O₃(0001), with 15.3 bridging F per nm²", "what_changes": "the coverage", "about": "These values are gathered from the members' own records, and the series may have further members that aren't given here. A pair of members is compared in the methods that have both. The methods disagree on it if two put it in opposite orders, each by more than any stated margin, and it's otherwise too close to tell if one is within that margin. Signs are counted likewise. A percentage is null where the mean size is within the margin. Agreement between methods doesn't show that they're right.", "quantities": [{"quantity": "the mean energy of O(surface) + 2 HF(g) → 2 F(surface) + H₂O(g), in eV", "methods_and_checks": ["r²SCAN+rVV10, on the lowest structures that a search on learned potentials and DFT's relaxations found. A mean or a change counts from the starting surface. RPBE, rev-vdW-DF2 and HSE06 are single points on the r²SCAN+rVV10 structures and lattice, and of those only rev-vdW-DF2 has dispersion. The cell keeps the untreated lattice, so a modified layer can be strained. Energies have no zero-point, thermal or spin–orbit terms, and none is a barrier. These values haven't been checked against measurements."], "members": [{"member": "0.7 per nm², or 1/7 for each (1×1) cell of the unreconstructed face", "note": "Back bonds broken in the cell, besides those of the atoms that were exchanged: 2. Added atoms that lie beneath a neighbour: 1. Atoms other than H, N, O, S and halogens that lie over 1.2 Å from the starting places that they best match: 1 Al (up to 1.6 Å; 1 lifted by over 1.5 Å, and at most 1.6).", "r²SCAN+rVV10": -0.13, "RPBE": -0.25, "rev-vdW-DF2": -0.15, "HSE06": -0.03}, {"member": "1.5 per nm², or 2/7 for each (1×1) cell of the unreconstructed face", "note": "Back bonds broken in the cell, besides those of the atoms that were exchanged: 1. Added atoms that lie beneath a neighbour: 2. Atoms other than H, N, O, S and halogens that lie over 1.2 Å from the starting places that they best match: 1 Al (up to 2.5 Å; 1 lifted by over 1.5 Å, and at most 2.5).", "r²SCAN+rVV10": -0.17, "RPBE": -0.21, "rev-vdW-DF2": -0.12, "HSE06": -0.07}, {"member": "2.2 per nm², or 3/7 for each (1×1) cell of the unreconstructed face", "note": "Back bonds broken in the cell, besides those of the atoms that were exchanged: 2. Added atoms that lie beneath a neighbour: 2. Atoms other than H, N, O, S and halogens that lie over 1.2 Å from the starting places that they best match: 2 Al (up to 2.4 Å; 2 lifted by over 1.5 Å, and at most 2.4).", "r²SCAN+rVV10": -0.62, "RPBE": -0.63, "rev-vdW-DF2": -0.55, "HSE06": -0.52}, {"member": "2.9 per nm², or 4/7 for each (1×1) cell of the unreconstructed face", "note": "Back bonds broken in the cell, besides those of the atoms that were exchanged: 2. Added atoms that lie beneath a neighbour: 2. Atoms other than H, N, O, S and halogens that lie over 1.2 Å from the starting places that they best match: 2 Al (up to 2.6 Å; 2 lifted by over 1.5 Å, and at most 2.5).", "r²SCAN+rVV10": -0.59, "RPBE": -0.47, "rev-vdW-DF2": -0.49, "HSE06": -0.43}, {"member": "4.4 per nm², or 6/7 for each (1×1) cell of the unreconstructed face", "note": "Back bonds broken in the cell, besides those of the atoms that were exchanged: 3. Added atoms that lie beneath a neighbour: 3. Atoms other than H, N, O, S and halogens that lie over 1.2 Å from the starting places that they best match: 4 Al (up to 2.4 Å; 4 lifted by over 1.5 Å, and at most 2.4).", "r²SCAN+rVV10": -0.77, "RPBE": -0.65, "rev-vdW-DF2": -0.65, "HSE06": -0.62}], "agreement": {"margin": 0.03, "all methods": {"on_each_member's_sign": {"agree": 4, "disagree": 0, "too_close_to_tell": 1}, "on_each_pair's_order": {"agree": 7, "disagree": 1, "too_close_to_tell": 2}}, "RPBE against r²SCAN+rVV10": {"on_each_member's_sign": {"agree": 5, "disagree": 0}, "on_each_pair's_order": {"agree": 7, "disagree": 1, "too_close_to_tell": 2}, "mean_difference": 0.014, "mean_absolute_difference_as_percent_of_the_mean_size": 18.0, "mean_absolute_difference_in_changes_between_members_as_percent_of_their_mean_size": 37.0}, "rev-vdW-DF2 against r²SCAN+rVV10": {"on_each_member's_sign": {"agree": 5, "disagree": 0}, "on_each_pair's_order": {"agree": 8, "disagree": 0, "too_close_to_tell": 2}, "mean_difference": 0.064, "mean_absolute_difference_as_percent_of_the_mean_size": 15.8, "mean_absolute_difference_in_changes_between_members_as_percent_of_their_mean_size": 19.1}, "HSE06 against r²SCAN+rVV10": {"on_each_member's_sign": {"agree": 4, "disagree": 0, "too_close_to_tell": 1}, "on_each_pair's_order": {"agree": 9, "disagree": 0, "too_close_to_tell": 1}, "mean_difference": 0.122, "mean_absolute_difference_as_percent_of_the_mean_size": 26.8, "mean_absolute_difference_in_changes_between_members_as_percent_of_their_mean_size": 9.8}}}, {"quantity": "the rise of the vacuum level over the slab's inside, in eV", "methods_and_checks": ["r²SCAN+rVV10, on the lowest structures that a search on learned potentials and DFT's relaxations found. A mean or a change counts from the starting surface. RPBE, rev-vdW-DF2 and HSE06 are single points on the r²SCAN+rVV10 structures and lattice, and of those only rev-vdW-DF2 has dispersion. The cell keeps the untreated lattice, so a modified layer can be strained. Energies have no zero-point, thermal or spin–orbit terms, and none is a barrier. These values haven't been checked against measurements. A rebuilt layer's shift of levels depends on the structure that its search ended in, which all the methods share. In 76 such layers a second search moved it by a mean 22% (0.24 eV) in r²SCAN+rVV10, and by up to 2 eV, with a change of sign. It moved 78 plain overlayers' shifts by a mean 4%, and seven of those by 0.05 to 0.5 eV."], "members": [{"member": "0.7 per nm², or 1/7 for each (1×1) cell of the unreconstructed face", "r²SCAN+rVV10": -0.01, "RPBE": -0.01, "rev-vdW-DF2": -0.01, "HSE06": -0.01}, {"member": "1.5 per nm², or 2/7 for each (1×1) cell of the unreconstructed face", "r²SCAN+rVV10": 0.95, "RPBE": 0.94, "rev-vdW-DF2": 0.93, "HSE06": 0.96}, {"member": "2.2 per nm², or 3/7 for each (1×1) cell of the unreconstructed face", "r²SCAN+rVV10": 0.58, "RPBE": 0.58, "rev-vdW-DF2": 0.57, "HSE06": 0.58}, {"member": "2.9 per nm², or 4/7 for each (1×1) cell of the unreconstructed face", "r²SCAN+rVV10": 1.02, "RPBE": 1.01, "rev-vdW-DF2": 1.0, "HSE06": 1.02}, {"member": "4.4 per nm², or 6/7 for each (1×1) cell of the unreconstructed face", "r²SCAN+rVV10": 0.92, "RPBE": 0.91, "rev-vdW-DF2": 0.9, "HSE06": 0.92}], "agreement": {"margin": 0.03, "all methods": {"on_each_member's_sign": {"agree": 4, "disagree": 0, "too_close_to_tell": 1}, "on_each_pair's_order": {"agree": 9, "disagree": 0, "too_close_to_tell": 1}}, "RPBE against r²SCAN+rVV10": {"on_each_member's_sign": {"agree": 4, "disagree": 0, "too_close_to_tell": 1}, "on_each_pair's_order": {"agree": 9, "disagree": 0, "too_close_to_tell": 1}, "mean_difference": -0.006, "mean_absolute_difference_as_percent_of_the_mean_size": 0.9, "mean_absolute_difference_in_changes_between_members_as_percent_of_their_mean_size": 1.2}, "rev-vdW-DF2 against r²SCAN+rVV10": {"on_each_member's_sign": {"agree": 4, "disagree": 0, "too_close_to_tell": 1}, "on_each_pair's_order": {"agree": 9, "disagree": 0, "too_close_to_tell": 1}, "mean_difference": -0.014, "mean_absolute_difference_as_percent_of_the_mean_size": 2.0, "mean_absolute_difference_in_changes_between_members_as_percent_of_their_mean_size": 2.1}, "HSE06 against r²SCAN+rVV10": {"on_each_member's_sign": {"agree": 4, "disagree": 0, "too_close_to_tell": 1}, "on_each_pair's_order": {"agree": 9, "disagree": 0, "too_close_to_tell": 1}, "mean_difference": 0.002, "mean_absolute_difference_as_percent_of_the_mean_size": 0.3, "mean_absolute_difference_in_changes_between_members_as_percent_of_their_mean_size": 0.8}}}, {"quantity": "the energy to take off AlF₃(g), in eV", "methods_and_checks": ["r²SCAN+rVV10. Each value is one local removal from the lowest structure that a search found, with ligands from within 5 Å. What stays behind was only relaxed, so a value is an upper bound, and can jump by several eV between members with the atom that was within reach and how well its hole heals. All the methods share those structures, so their agreement doesn't make such a jump a trend in etching. None has been checked against a measurement. RPBE, rev-vdW-DF2 and HSE06 are single points on the r²SCAN+rVV10 structures and lattice, and of those only rev-vdW-DF2 has dispersion. The cell keeps the untreated lattice, so a modified layer can be strained. Energies have no zero-point, thermal or spin–orbit terms, and none is a barrier."], "members": [{"member": "0.7 per nm², or 1/7 for each (1×1) cell of the unreconstructed face", "note": "Bonds cut: 3 Al–F. It had 3 of its 3 ligands already.", "r²SCAN+rVV10": 3.88, "RPBE": 2.09, "rev-vdW-DF2": 3.27, "HSE06": 3.05}, {"member": "1.5 per nm², or 2/7 for each (1×1) cell of the unreconstructed face", "note": "Bonds cut: 3 Al–F. It had 3 of its 3 ligands already.", "r²SCAN+rVV10": 3.37, "RPBE": 1.9, "rev-vdW-DF2": 2.82, "HSE06": 2.73}, {"member": "2.2 per nm², or 3/7 for each (1×1) cell of the unreconstructed face", "note": "Bonds cut: 5 Al–F. It had 3 of its 3 ligands, but by the net change it left 1 of those behind, and took 1 from other atoms.", "r²SCAN+rVV10": 3.46, "RPBE": 1.85, "rev-vdW-DF2": 2.83, "HSE06": 2.78}, {"member": "2.9 per nm², or 4/7 for each (1×1) cell of the unreconstructed face", "note": "Bonds cut: 5 Al–F. It had 3 of its 3 ligands already.", "r²SCAN+rVV10": 2.94, "RPBE": 1.44, "rev-vdW-DF2": 2.35, "HSE06": 2.32}, {"member": "4.4 per nm², or 6/7 for each (1×1) cell of the unreconstructed face", "note": "Bonds cut: 9 Al–F. It had 3 of its 3 ligands, but by the net change it left 3 of those behind, and took 3 from other atoms.", "r²SCAN+rVV10": 3.05, "RPBE": 1.62, "rev-vdW-DF2": 2.47, "HSE06": 2.49}], "agreement": {"margin": 0.03, "all methods": {"on_each_member's_sign": {"agree": 5, "disagree": 0}, "on_each_pair's_order": {"agree": 9, "disagree": 1}}, "RPBE against r²SCAN+rVV10": {"on_each_member's_sign": {"agree": 5, "disagree": 0}, "on_each_pair's_order": {"agree": 9, "disagree": 1}, "mean_difference": -1.56, "mean_absolute_difference_as_percent_of_the_mean_size": 46.7, "mean_absolute_difference_in_changes_between_members_as_percent_of_their_mean_size": 37.6}, "rev-vdW-DF2 against r²SCAN+rVV10": {"on_each_member's_sign": {"agree": 5, "disagree": 0}, "on_each_pair's_order": {"agree": 9, "disagree": 0, "too_close_to_tell": 1}, "mean_difference": -0.592, "mean_absolute_difference_as_percent_of_the_mean_size": 17.7, "mean_absolute_difference_in_changes_between_members_as_percent_of_their_mean_size": 8.3}, "HSE06 against r²SCAN+rVV10": {"on_each_member's_sign": {"agree": 5, "disagree": 0}, "on_each_pair's_order": {"agree": 10, "disagree": 0}, "mean_difference": -0.666, "mean_absolute_difference_as_percent_of_the_mean_size": 19.9, "mean_absolute_difference_in_changes_between_members_as_percent_of_their_mean_size": 26.2}}}]}